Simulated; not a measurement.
{"formula": "SiP", "space_group": "C2/m", "property": "effective masses", "method": {"name": "r²SCAN+rVV10 without spin–orbit coupling or phonons, as the bare bands' conductivity masses, averaged over each edge's carriers at 300 K", "program": "The DFT code and BoltzTraP2 26.3.1", "known_error": "In our tests against HSE06 with spin–orbit coupling, r²SCAN's mean masses were 8% off for the electrons of 12 semiconductors and 13% off for the holes of nine, which were mostly too light."}, "notes": ["A carrier's mass is the harmonic mean over directions.", "The distance to the next band is the least at one k-point, among the states within 0.1 eV of the edge.", "Coordinates of k are in the reciprocal axes of the conventional cell.", "The remaining notes are on the crystal's structure and ground state.", "The gap in r²SCAN+rVV10 is typically 20 to 30% too narrow, by our tests."], "values": {"electron_mass_mₑ": 0.51, "electron_masses_by_direction_mₑ": {"at 17° from the normal to the ab plane": 0.33, "along b": 0.44, "at 17° from a": 1.5}, "electron_mass_within_layers_mₑ": 0.39, "electron_density_of_states_mass_mₑ": 1.3, "effective_density_of_conduction_states_at_300_K_per_cm3": 3.8e+19, "conduction_bottom_at": "near k = (0.18, 0.36, 0.47)", "distance_to_the_next_conduction_band_eV": 0.03, "hole_mass_mₑ": 0.76, "hole_masses_by_direction_mₑ": {"along a": 0.33, "along b": 1.1, "normal to the ab plane": 22}, "hole_mass_within_layers_mₑ": 1.2, "hole_density_of_states_mass_mₑ": 2.3, "effective_density_of_valence_states_at_300_K_per_cm3": 8.5e+19, "valence_top_at": "near k = (1, 0.07, 0)", "distance_to_the_next_valence_band_eV": 0.45}, "structure": {"cell": {"a": 15.849, "b": 3.522, "c": 9.349, "beta": 107.69}, "sites": [["Si", "4i", 0.0686, 0, 0.0941], ["Si", "4i", 0.2597, 0, 0.7058], ["Si", "4i", 0.3676, 0, 0.5818], ["P", "4i", 0.0426, 0, 0.3226], ["P", "4i", 0.3501, 0, 0.9457], ["P", "4i", 0.3342, 0, 0.329]], "relaxed_in": "r²SCAN+rVV10", "starting_structure": "a guess, made by putting other elements into a known structure and scaling its cell"}, "ground_state": {"method": "r²SCAN+rVV10", "program": "dft", "energy_above_hull_meV_per_atom": 0, "magnetic_order": "none"}, "run_times": {"this_property": ["r²SCAN+rVV10 single point with band energies, 6 runs (12 atoms, 60 k-points): from 6 s (bands at 251 k-points) to 13 s (bands at 320 k-points) on 16 vCPUs (AMD EPYC), summing to 52 s.", "r²SCAN+rVV10 single point with band energies (12 atoms, 60 k-points, bands at 2 k-points): 6 s on 4 vCPUs (AMD EPYC).", "BoltzTraP2, band interpolation and Boltzmann transport (12 atoms, 5 bands, 673 irreducible k-points): 29 s on 4 vCPUs (AMD EPYC).", "Together these used 16 vCPU-minutes."]}}